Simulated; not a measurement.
{"property": "segregation of a dopant, solute or vacancy to a planar fault", "host": "Si", "host_structure": "diamond-cubic", "fault": "coherent twin boundary on (1 1 1)", "guest": "Pb on a site of Si, neutral", "series": ["Guests on sites of Si at the coherent twin boundary on (1 1 1) in diamond-cubic Si"], "definition": "A segregation energy is that of the cell with the guest at a site, less that with it at the reference, 8.2 Å from the fault's middle. A negative one means that the fault binds the guest. The record is for this charge alone, which needn't be the stable one.", "method": "r²SCAN in VASP 6.6.1, with plane waves and PAW, in a fixed periodic cell of 288 sites, in which the faults lie 19 Å apart and the guest 13.3 Å from its images. The learned potential PET-MAD, which knows no charge, relaxed 24 starts, with the guest or its neighbours pushed off each site. r²SCAN relaxed every atom, from each ideal site, shaken and without symmetry. It took the PAW files Si and Pb_d, and our own optimiser moved the atoms. Any Bader charges are critic2's, on VASP's grid, and any moments are within the PAW spheres. The plane waves had a cutoff of 350 eV, with Gaussian smearing of 0.01 eV, and energies are taken to zero width. The k-mesh was 2×2×1, shifted off Γ. Each final structure was run with and without spin, unless it had closed shells and a gap of over 0.4 eV, and the lower state kept. HSE06 and PBEsol repeated the main sites as single points on r²SCAN's structures, at 350 and 350 eV. The structures were scaled by 0.999 for PBEsol, which brings the pure host to that functional's own volume. HSE06 began from r²SCAN's spin, at the one k-point (¼, ¼, ¼) and with a coarser grid for the orbitals, and its energies add r²SCAN's change from those to its own mesh and grid. There is no spin–orbit coupling, and no vibration or temperature. Neighbours are listed out to 2.87 Å, or to 1.22 times the nearest one's distance if that is more. The clean fault's and the perfect crystal's values are from smaller cells, with their own meshes and cutoffs.", "known_errors": "No segregation energy has been checked against a measurement. Wider or longer cells moved ten guests' energies by 0.003 eV (3%) on average, and at most by 0.019. A search with about three times the starts, and harder shakes, changed one of 32 cases drawn at random by over 0.01 eV: an interstitial H, by 0.08. None of those guests had a lone pair. Any checks and tests that are quoted were made in another program, our DFT code, on like cells. On 33 cases in semiconductors, the two programs' segregation energies differed on average by 0.005 eV (2%) in r²SCAN and 0.004 (2%) in HSE06, and at most by 0.04 of 1.5 eV.", "segregation_energy_on_the_site_nearest_the_fault's_middle_eV": {"r2SCAN": -0.077, "HSE06": -0.07, "PBEsol": -0.07}, "agreement": "The methods agree on the sign. They span 0.007, or 10% of their mean size.", "sites": [{"height_ang": -1.19, "segregation_energy_eV": {"r2SCAN": -0.077, "HSE06": -0.07, "PBEsol": -0.07}, "r2SCAN": {"without_the_guest": {"stacking": "hexagonal", "neighbours_ang": "3 Si at 2.356, 1 Si at 2.374"}, "neighbours_ang": "3 Si at 2.578, 1 Si at 2.592", "move_off_the_site_ang": 0.01, "bader_charge_e": -0.2, "gap_on_a_mesh_that_misses_the_band_edges_eV": 1.0}}, {"height_ang": -1.97, "segregation_energy_eV": {"r2SCAN": -0.016, "HSE06": -0.012, "PBEsol": -0.013}, "r2SCAN": {"without_the_guest": {"stacking": "cubic", "neighbours_ang": "4 Si at 2.356"}, "neighbours_ang": "1 Si at 2.573, 3 Si at 2.580", "move_off_the_site_ang": 0.02, "bader_charge_e": -0.1, "gap_on_a_mesh_that_misses_the_band_edges_eV": 1.0}}, {"height_ang": -4.33, "segregation_energy_eV": {"r2SCAN": 0.007}, "r2SCAN": {"without_the_guest": {"stacking": "cubic", "neighbours_ang": "4 Si at 2.355"}, "neighbours_ang": "4 Si at 2.572", "move_off_the_site_ang": 0.01, "bader_charge_e": -0.2, "gap_on_a_mesh_that_misses_the_band_edges_eV": 1.02}}, {"height_ang": -5.11, "segregation_energy_eV": {"r2SCAN": 0.002}, "r2SCAN": {"without_the_guest": {"stacking": "cubic", "neighbours_ang": "4 Si at 2.355"}, "neighbours_ang": "4 Si at 2.574", "move_off_the_site_ang": 0.01, "bader_charge_e": -0.2, "gap_on_a_mesh_that_misses_the_band_edges_eV": 1.01}}, {"height_ang": -7.47, "segregation_energy_eV": {"r2SCAN": 0.0}, "r2SCAN": {"without_the_guest": {"stacking": "cubic", "neighbours_ang": "4 Si at 2.355"}, "neighbours_ang": "4 Si at 2.574", "move_off_the_site_ang": 0.0, "bader_charge_e": -0.2, "gap_on_a_mesh_that_misses_the_band_edges_eV": 1.02}}, {"height_ang": 8.25, "role": "the reference", "stands_at_eV": 0.0, "r2SCAN": {"without_the_guest": {"stacking": "cubic", "neighbours_ang": "4 Si at 2.355"}, "neighbours_ang": "4 Si at 2.575", "move_off_the_site_ang": 0.0, "bader_charge_e": -0.2, "gap_on_a_mesh_that_misses_the_band_edges_eV": 1.02}}], "change_in_the_fault's_energy_for_each_percent_of_those_sites_mJ_per_m2": {"about": "It's an estimate for dilute guests spread at random, with no segregation. One part sums the energies on the 8 atomic planes of Si nearest the fault, and is uncertain by about 0.5, from the reference alone. The other is from the fault's own stress, as each per cent changes the lattice by +0.234%, taken as alike along all axes.", "r2SCAN": -0.6, "its_parts": {"from_the_sites": -2.1, "from_the_lattice": 1.6}}, "relaxation_volume_at_the_reference_from_the_cell's_pressure_r2SCAN_ang3": 14.2, "clean_fault_r2SCAN": {"energy_mJ_per_m2": 19.0, "expansion_along_the_normal_ang": 0.017, "volume_for_each_site_ang3": 20.14}, "perfect_crystal_r2SCAN": {"space_group": "Fd-3m (227)", "unstrained_cell_to_which_the_indices_refer": {"a_ang": 5.44, "b_ang": 5.44, "c_ang": 5.44, "alpha": 90.0, "beta": 90.0, "gamma": 90.0}, "bulk_modulus_at_fixed_shape_and_sites_GPa": 98, "unstrained_gap_on_its_own_denser_mesh_eV": 0.78}, "structures_r2SCAN": {"about": "The atoms are those nearest the guest, in Å from it, with z along the fault's normal.", "cell_ang": [[11.54, -6.663, 0.0], [0.0, 13.325, 0.0], [0.0, 0.0, 37.723]], "at_a_height_of_-1.19_ang": ["Pb 0.000 0.000 0.000", "Si 2.102 1.213 -0.870", "Si 0.000 -2.427 -0.869", "Si -2.101 1.214 -0.869", "Si 0.001 0.000 2.592", "Si -1.944 -3.381 -0.010", "Si 1.945 -3.381 -0.010", "Si -3.900 0.007 -0.010", "Si -1.955 3.375 -0.010", "Si 1.957 3.375 -0.010", "Si 3.901 0.007 -0.010", "Si 1.953 1.127 -3.196", "Si 0.001 -2.254 -3.196", "Si -1.952 1.127 -3.196", "Si 1.949 1.125 3.204", "Si 0.000 -2.250 3.204", "Si -1.948 1.125 3.204"], "at_the_reference": ["Pb 0.000 0.000 0.000", "Si 2.100 1.212 -0.863", "Si 0.000 -2.424 -0.864", "Si -2.100 1.213 -0.864", "Si 0.000 -0.001 2.577", "Si 1.953 3.374 -0.005", "Si -1.945 -3.378 -0.005", "Si 1.946 -3.377 -0.005", "Si -3.898 0.004 -0.004", "Si -1.952 3.374 -0.004", "Si 3.899 0.004 -0.005", "Si -1.949 -1.126 3.190", "Si 0.001 2.250 3.189", "Si 1.950 -1.126 3.189", "Si 0.001 -2.255 -3.191", "Si 1.954 1.128 -3.191", "Si -1.952 1.128 -3.191"]}, "run_times": ["r²SCAN relaxation of the perfect crystal, in VASP (2 atoms): 40 s on 16 vCPUs (AMD EPYC).", "r²SCAN relaxation of a fault, with single points of it and of the perfect crystal, in VASP (24 atoms): 175 s on 32 vCPUs (Intel Xeon).", "a search of a guest's sites and forms on the learned potential PET-MAD (288 atoms): 105 s on 16 vCPUs (Intel Xeon).", "r²SCAN runs of the wide cell without a guest, in VASP, 2 runs (288 atoms): 956 to 2,987 s each on 32 vCPUs (AMD EPYC).", "r²SCAN relaxation and single point of a guest at one site, in VASP, 6 runs (288 atoms): 2,992 to 4,330 s each on 32 vCPUs (AMD EPYC).", "HSE06 single points on r²SCAN's structures, in VASP, 3 runs (288 atoms): 3,614 to 4,207 s each on 32 vCPUs (AMD EPYC).", "PBEsol search for the perfect crystal's volume, in VASP (2 atoms): 10 s on 16 vCPUs (Intel Xeon).", "PBEsol single points on r²SCAN's structures, in VASP, 3 runs (288 atoms): 417 to 437 s each on 32 vCPUs (AMD EPYC)."]}